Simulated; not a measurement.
{"series": "Single impacts of Xe on bare Pt(111), at 45° from the normal, aimed at point 8 of an evenly scattered sequence", "what_changes": "the impact's energy", "about": "These values are gathered from the members' own records, and the series may have further members that aren't given here. A pair of members is compared in the methods that have both. The methods disagree on it if two put it in opposite orders, each by more than any stated margin, and it's otherwise too close to tell if one is within that margin. Signs are counted likewise. A percentage is null where the mean size is within the margin. Agreement between methods doesn't show that they're right.", "quantities": [{"quantity": "the share of its energy that the projectile takes away, in %", "methods_and_checks": ["Each value is from one trajectory of a neutral atom into a slab at rest, by Born–Oppenheimer dynamics in VASP in the functional that is named. In r²SCAN this method passed our check against measured scattering and trapping of noble gases on Pt and W, which doesn't test damage or sputtering. The periodic cells are small, which can change what leaves and the damage. Such cells were tested against much larger ones with Ar, on a learned potential. Where either cell lost an atom off its top, both lost as many in about 70%. The counts of broken bonds differed by 28% of their mean. Bonds are judged by distance."], "members": [{"member": "4 eV", "note": "In r²SCAN: The Xe is reflected, and keeps 2.40 eV (59.9% of its energy). Nothing else leaves within 509 fs. No bond is left broken or new.", "r²SCAN": 59.9}, {"member": "6.8 eV", "note": "In r²SCAN: The Xe is reflected, and keeps 3.80 eV (55.9% of its energy). Nothing else leaves within 437 fs. No bond is left broken or new.", "r²SCAN": 55.9}, {"member": "14.3 eV", "note": "In r²SCAN: The Xe is reflected, and keeps 6.98 eV (48.8% of its energy). Nothing else leaves within 332 fs. No bond is left broken or new.", "r²SCAN": 48.8, "PBEsol": 46.7, "RPBE": 53.2}]}, {"quantity": "the projectile's greatest depth beneath the host's highest atom, in Å", "methods_and_checks": ["Each value is from one trajectory of a neutral atom into a slab at rest, by Born–Oppenheimer dynamics in VASP in the functional that is named. In r²SCAN this method passed our check against measured scattering and trapping of noble gases on Pt and W, which doesn't test damage or sputtering."], "members": [{"member": "4 eV", "r²SCAN": -1.94}, {"member": "6.8 eV", "r²SCAN": -1.76}, {"member": "14.3 eV", "r²SCAN": -1.51, "PBEsol": -1.49, "RPBE": -1.55}]}, {"quantity": "the greatest kinetic energy of any of the slab's atoms, in eV", "methods_and_checks": ["Each value is from one trajectory of a neutral atom into a slab at rest, by Born–Oppenheimer dynamics in VASP in the functional that is named. In r²SCAN this method passed our check against measured scattering and trapping of noble gases on Pt and W, which doesn't test damage or sputtering."], "members": [{"member": "4 eV", "r²SCAN": 0.3}, {"member": "6.8 eV", "r²SCAN": 0.9}, {"member": "14.3 eV", "r²SCAN": 2.84, "PBEsol": 3.09, "RPBE": 2.52}]}, {"quantity": "the potential energy at the step with the greatest force on the projectile, in eV", "methods_and_checks": ["Single points in VASP on structures from one r²SCAN trajectory for each member, counted from the slab at rest and the projectile far away. All the methods share those structures, and what an impact leaves is partly chance, so their agreement doesn't make a jump between members a trend. No such energy has been checked against a measurement."], "members": [{"member": "4 eV", "r²SCAN": 1.65, "r²SCAN+rVV10": 1.32, "PBEsol": 1.11, "RPBE": 2.44}, {"member": "6.8 eV", "r²SCAN": 2.73, "r²SCAN+rVV10": 2.39, "PBEsol": 2.1, "RPBE": 3.59}, {"member": "14.3 eV", "r²SCAN": 5.4, "r²SCAN+rVV10": 5.05, "PBEsol": 4.64, "RPBE": 6.39}], "agreement": {"margin": 0.2, "all methods": {"on_each_member's_sign": {"agree": 3, "disagree": 0}, "on_each_pair's_order": {"agree": 3, "disagree": 0}}, "r²SCAN+rVV10 against r²SCAN": {"on_each_member's_sign": {"agree": 3, "disagree": 0}, "on_each_pair's_order": {"agree": 3, "disagree": 0}, "mean_difference": -0.34, "mean_absolute_difference_as_percent_of_the_mean_size": 10.4, "mean_absolute_difference_in_changes_between_members_as_percent_of_their_mean_size": 0.5}, "PBEsol against r²SCAN": {"on_each_member's_sign": {"agree": 3, "disagree": 0}, "on_each_pair's_order": {"agree": 3, "disagree": 0}, "mean_difference": -0.643, "mean_absolute_difference_as_percent_of_the_mean_size": 19.7, "mean_absolute_difference_in_changes_between_members_as_percent_of_their_mean_size": 5.9}, "RPBE against r²SCAN": {"on_each_member's_sign": {"agree": 3, "disagree": 0}, "on_each_pair's_order": {"agree": 3, "disagree": 0}, "mean_difference": 0.88, "mean_absolute_difference_as_percent_of_the_mean_size": 27.0, "mean_absolute_difference_in_changes_between_members_as_percent_of_their_mean_size": 5.3}}}]}